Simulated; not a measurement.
{"formula": "Pd2Pt6Al", "space_group": "P4_2/mnm", "property": "plasma frequency and Fermi velocity", "method": {"name": "r²SCAN", "program": "The DFT code and BoltzTraP2 26.3.1", "known_error": "In our tests on 28 metals, its plasma frequencies missed the measured ones by 13% in the median and were mostly too high, most of all in the magnets Fe and FeSn, at 1.7 and 2.6 times the measured."}, "notes": ["BoltzTraP2 interpolated the bands from 9537 irreducible k-points. The sums over the Fermi surface are at 300 K, without spin–orbit coupling. The plasma frequency is Drude's, unscreened. All electrons are taken to have one mean free path λ, which isn't calculated. Correlations that make electrons heavier are left out."], "values": {"plasma_frequency_eV": 4.85, "rms_fermi_velocity_1e5_m_per_s": 3.67, "resistivity_times_mean_free_path_1e-16_ohm_m2": 9.08, "lowest_plasma_frequency_eV": 4.81, "highest_plasma_frequency_eV": 4.93, "resistivity_times_mean_free_path_along_best_axis_1e-16_ohm_m2": 8.93, "resistivity_times_mean_free_path_along_worst_axis_1e-16_ohm_m2": 9.39}, "structure": {"cell": {"a": 8.307, "c": 3.89}, "sites": [["Pd", "4f", 0.3365, 0.3365, 0], ["Pt", "4g", 0.3378, 0.6622, 0], ["Pt", "8i", -0.0013, 0.6707, 0], ["Al", "2a", 0, 0, 0]], "relaxed_in": "r²SCAN", "starting_structure": "a guess, made by putting other elements into another crystal's structure, and relaxing or resizing it with learned potentials"}, "ground_state": {"method": "r²SCAN", "program": "dft", "energy_above_hull_meV_per_atom": 2, "magnetic_order": "none"}, "notes_on_the_results": {"notes": ["The plasma frequency is 4.81 eV in the ab plane and 4.93 along c, with a root mean square of 4.85. On their own k-mesh, these sums have 1.00 states per eV and atom at the Fermi level.", "The resistivity times λ is 8.93 × 10⁻¹⁶ Ω m² in the ab plane and 9.39 along c, with a harmonic mean of 9.08."]}, "run_times": {"this_property": ["r²SCAN single point with band energies, 35 runs (18 atoms, 160 k-points): from 17 s (bands at 42 k-points) to 2.6 min (bands at 576 k-points) on 16 vCPUs, summing to 31 min.", "BoltzTraP2, band interpolation and Boltzmann transport, 5 runs (18 atoms, 14 bands): from 5 s (42 irreducible k-points) to 20 s (1,326 irreducible k-points) on 4 vCPUs (AMD EPYC), summing to 44 s.", "BoltzTraP2, band interpolation and Boltzmann transport, 2 runs (18 atoms, 14 bands): 75 s (3,456 irreducible k-points) and 8.2 min (9,537 irreducible k-points) on 32 vCPUs (AMD EPYC).", "Together these used 13 vCPU-hours."]}}